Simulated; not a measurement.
{"series": "Reactions of RuCl4 in the gas: abstraction at Ru–Cl", "what_changes": "the other molecule", "about": "These values are gathered from the members' own records, and the series may have further members that aren't given here. A pair of members is compared in the methods that have both. The methods disagree on it if two put it in opposite orders, each by more than any stated margin, and it's otherwise too close to tell if one is within that margin. Signs are counted likewise. A percentage is null where the mean size is within the margin. Agreement between methods doesn't show that they're right.", "quantities": [{"quantity": "the reaction's enthalpy at 298 K, in kJ/mol", "methods_and_checks": ["Single points in def2-TZVPD in PySCF, on ωB97X-D3(BJ) structures (or in a few cases ωB97X-V's) that the learned potential OrbMol-v2 proposed, with harmonic thermal terms. Each is one reaction of free molecules in the gas, which was listed by rule, and the pair may react faster in another way. Against measurements on small molecules, ωB97M-V missed three of our five marks. Its reaction enthalpies are off by 7 kJ/mol on average (8%) in 27 cases with no transition metal, which passed, and by 20 (24%) in 14 with one, which missed. Its 16 rates of abstraction are off threefold on average, which passed. Its 12 other rates are off twentyfold, and their changes between like cases by 106%, which missed. The worst are its only two of transition metals: Ti(NMe2)4 with NH3 is ten million times too slow, for no known reason, and Fe(CO)4 with H2, which changes spin, 20,000 times too fast. Its 20 activation energies are off by 7 kJ/mol (42%), which missed. In that order CCSD(T), which lacks that Ti case, is off by 6%, 16%, elevenfold, eightfold and 21%. Four more cases have no calculated rate. Nearly all the rates are of silanes and germanes, and none is of Mo, W, Ru, Rh or Ir, nor of an exchange between centres, a silylation, an addition to an oxo or a transfer of O."], "members": [{"member": "RuCl4 + CH3 → RuCl3 + CH3Cl (RuCl3 as a quartet)", "note": "Its own record has doubts.", "ωB97M-V": -125.0, "PW6B95-D3(BJ)": -109.5, "PBE0-D3(BJ)": -112.6, "r²SCAN-D4": -83.6}, {"member": "RuCl4 + GeH3 → RuCl3 + GeH3Cl (RuCl3 as a quartet)", "note": "Its own record has doubts.", "ωB97M-V": -178.1, "PW6B95-D3(BJ)": -163.8, "PBE0-D3(BJ)": -166.8, "r²SCAN-D4": -149.6}, {"member": "RuCl4 + H → RuCl3 + HCl (RuCl3 as a quartet)", "note": "Its own record has doubts.", "ωB97M-V": -201.4, "PW6B95-D3(BJ)": -183.5, "PBE0-D3(BJ)": -184.6, "r²SCAN-D4": -174.7}, {"member": "RuCl4 + SiCl3 → RuCl3 + SiCl4 (RuCl3 as a quartet)", "note": "Its own record has doubts.", "ωB97M-V": -234.3, "PW6B95-D3(BJ)": -204.9, "PBE0-D3(BJ)": -208.1, "r²SCAN-D4": -191.8}, {"member": "RuCl4 + SiH3 → RuCl3 + SiH3Cl (RuCl3 as a quartet)", "note": "Its own record has doubts.", "ωB97M-V": -231.8, "PW6B95-D3(BJ)": -209.4, "PBE0-D3(BJ)": -208.8, "r²SCAN-D4": -192.0}], "agreement": {"margin": 4.0, "all methods": {"on_each_member's_sign": {"agree": 5, "disagree": 0}, "on_each_pair's_order": {"agree": 9, "disagree": 0, "too_close_to_tell": 1}}, "PW6B95-D3(BJ) against ωB97M-V": {"on_each_member's_sign": {"agree": 5, "disagree": 0}, "on_each_pair's_order": {"agree": 9, "disagree": 0, "too_close_to_tell": 1}, "mean_difference": 19.9, "mean_absolute_difference_as_percent_of_the_mean_size": 10.3, "mean_absolute_difference_in_changes_between_members_as_percent_of_their_mean_size": 13.6}, "PBE0-D3(BJ) against ωB97M-V": {"on_each_member's_sign": {"agree": 5, "disagree": 0}, "on_each_pair's_order": {"agree": 9, "disagree": 0, "too_close_to_tell": 1}, "mean_difference": 17.9, "mean_absolute_difference_as_percent_of_the_mean_size": 9.2, "mean_absolute_difference_in_changes_between_members_as_percent_of_their_mean_size": 14.8}, "r²SCAN-D4 against ωB97M-V": {"on_each_member's_sign": {"agree": 5, "disagree": 0}, "on_each_pair's_order": {"agree": 9, "disagree": 0, "too_close_to_tell": 1}, "mean_difference": 35.8, "mean_absolute_difference_as_percent_of_the_mean_size": 18.4, "mean_absolute_difference_in_changes_between_members_as_percent_of_their_mean_size": 16.3}}}, {"quantity": "the enthalpy of the fastest path's highest saddle over the free reactants at 298 K, in kJ/mol", "methods_and_checks": ["Single points in def2-TZVPD in PySCF, on ωB97X-D3(BJ) structures (or in a few cases ωB97X-V's) that the learned potential OrbMol-v2 proposed, with harmonic thermal terms. Each is one reaction of free molecules in the gas, which was listed by rule, and the pair may react faster in another way. Against measurements on small molecules, ωB97M-V missed three of our five marks. Its reaction enthalpies are off by 7 kJ/mol on average (8%) in 27 cases with no transition metal, which passed, and by 20 (24%) in 14 with one, which missed. Its 16 rates of abstraction are off threefold on average, which passed. Its 12 other rates are off twentyfold, and their changes between like cases by 106%, which missed. The worst are its only two of transition metals: Ti(NMe2)4 with NH3 is ten million times too slow, for no known reason, and Fe(CO)4 with H2, which changes spin, 20,000 times too fast. Its 20 activation energies are off by 7 kJ/mol (42%), which missed. In that order CCSD(T), which lacks that Ti case, is off by 6%, 16%, elevenfold, eightfold and 21%. Four more cases have no calculated rate. Nearly all the rates are of silanes and germanes, and none is of Mo, W, Ru, Rh or Ir, nor of an exchange between centres, a silylation, an addition to an oxo or a transfer of O."], "members": [{"member": "RuCl4 + CH3 → RuCl3 + CH3Cl (RuCl3 as a quartet)", "note": "Its own record has doubts.", "ωB97M-V": -40.8, "PW6B95-D3(BJ)": -43.3, "PBE0-D3(BJ)": -51.2, "r²SCAN-D4": -55.7}, {"member": "RuCl4 + GeH3 → RuCl3 + GeH3Cl (RuCl3 as a quartet)", "note": "Its own record has doubts.", "ωB97M-V": -176.7, "PW6B95-D3(BJ)": -177.6, "PBE0-D3(BJ)": -183.9, "r²SCAN-D4": -181.6}, {"member": "RuCl4 + H → RuCl3 + HCl (RuCl3 as a quartet)", "note": "Its own record has doubts.", "ωB97M-V": -151.4, "PW6B95-D3(BJ)": -157.9, "PBE0-D3(BJ)": -170.6, "r²SCAN-D4": -193.6}, {"member": "RuCl4 + SiH3 → RuCl3 + SiH3Cl (RuCl3 as a quartet)", "note": "Its own record has doubts.", "ωB97M-V": -204.1, "PW6B95-D3(BJ)": -202.8, "PBE0-D3(BJ)": -207.3, "r²SCAN-D4": -208.0}], "agreement": {"margin": 4.0, "all methods": {"on_each_member's_sign": {"agree": 4, "disagree": 0}, "on_each_pair's_order": {"agree": 5, "disagree": 1}}, "PW6B95-D3(BJ) against ωB97M-V": {"on_each_member's_sign": {"agree": 4, "disagree": 0}, "on_each_pair's_order": {"agree": 6, "disagree": 0}, "mean_difference": -2.15, "mean_absolute_difference_as_percent_of_the_mean_size": 2.0, "mean_absolute_difference_in_changes_between_members_as_percent_of_their_mean_size": 4.9}, "PBE0-D3(BJ) against ωB97M-V": {"on_each_member's_sign": {"agree": 4, "disagree": 0}, "on_each_pair's_order": {"agree": 6, "disagree": 0}, "mean_difference": -10.0, "mean_absolute_difference_as_percent_of_the_mean_size": 7.0, "mean_absolute_difference_in_changes_between_members_as_percent_of_their_mean_size": 9.9}, "r²SCAN-D4 against ωB97M-V": {"on_each_member's_sign": {"agree": 4, "disagree": 0}, "on_each_pair's_order": {"agree": 5, "disagree": 1}, "mean_difference": -16.5, "mean_absolute_difference_as_percent_of_the_mean_size": 11.5, "mean_absolute_difference_in_changes_between_members_as_percent_of_their_mean_size": 24.2}}}]}